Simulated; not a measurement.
{"formula": "Zr3Pd2PtGa3", "space_group": "P-6", "property": "Bader charges", "method": {"name": "r²SCAN, with Bader's analysis of the density", "program": "our DFT code", "known_error": "In our tests on over 100 crystals, our DFT code's and VASP's mean charges of an element differed by 0.01 e in the median, and by about 0.3 e at most, in perchlorates, where our DFT code's match a calculation with all the electrons."}, "notes": ["Sites are numbered by element in the order of the structure's list, and are given only where an element's atoms differ by 0.05 e or more.", "A Bader charge is not an oxidation state: in a salt it's usually smaller, and in an alloy it also counts how the atoms share the space.", "Our own script averages the atoms' charges, and gives any maximum of the density on a bond between two like atoms of a non-metal or metalloid to those atoms.", "Electrons between the atoms, as in an electride, count as an atom's unless the density has a maximum there.", "The values leave out spin–orbit coupling."], "values": {"mean_charges_e": {"Zr": 1.69, "Pd": -1.37, "Pt": -1.97, "Ga": -0.12}, "charges_of_unlike_sites_e": {"Pd1": -1.19, "Pd2": -1.18, "Pd3": -1.56}, "mean_basin_volumes_Å3": {"Zr": 13.9, "Pd": 20.9, "Pt": 24.2, "Ga": 16.4}}, "structure": {"cell": {"a": 7.177, "c": 7.043}, "sites": [["Zr", "3j", 0.0201, 0.4102, 0], ["Zr", "3k", 0.4137, 0.0252, 0.5], ["Pd", "1a", 0, 0, 0], ["Pd", "1b", 0, 0, 0.5], ["Pd", "2h", "1/3", "2/3", 0.2827], ["Pt", "2i", "2/3", "1/3", 0.2176], ["Ga", "6l", 0.0037, 0.7355, 0.25]], "relaxed_in": "r²SCAN", "starting_structure": "a guess, made by putting other elements into another crystal's structure, and relaxing or resizing it with learned potentials"}, "ground_state": {"method": "r²SCAN", "program": "our DFT code", "energy_above_hull_meV_per_atom": 4, "magnetic_order": "none"}, "run_times": {"this_property": ["Our DFT code, r²SCAN single point with Bader charges (18 atoms, 7×7×7 k-mesh): 31 s on 16 vCPUs (Intel Xeon)."]}}